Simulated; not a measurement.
{"series": "Pairs of an interstitial C with a defect on a site of C in diamond, at the charge +1", "what_changes": "the partner", "about": "These values are gathered from the members' own records, and the series may have further members that aren't given here. A pair of members is compared in the methods that have both. The methods disagree on it if two put it in opposite orders, each by more than any stated margin, and it's otherwise too close to tell if one is within that margin. Signs are counted likewise. A percentage is null where the mean size is within the margin. Agreement between methods doesn't show that they're right.", "quantities": [{"quantity": "the relaxation volume with the Fermi level tied to the conduction band's edge, in Å³", "methods_and_checks": ["Plane-wave PAW DFT, from supercells' stresses, with each method on its own lattice. Against measurements, and as a share of their mean size, HSE06 missed the volumes of 12 dopants in Si, Ge, GaAs and diamond by 20% on average, the pressure shifts of 16 levels in Si, Ge, GaAs and InP by 19%, and the traceless dipoles of 6 defects in Si and diamond by 26%, with every clear sign right. Most of those levels' shifts are largely the band's own. No other host was checked, and so no oxide or nitride."], "members": [{"member": "As on a site of C", "HSE06": 21.8, "DD-r²SCAN": 22.0, "r²SCAN": 22.4}, {"member": "B on a site of C", "HSE06": 11.7, "DD-r²SCAN": 11.8, "r²SCAN": 12.0}, {"member": "Ge on a site of C", "HSE06": 21.8, "DD-r²SCAN": 22.0, "r²SCAN": 22.3}, {"member": "N on a site of C", "HSE06": 10.5, "DD-r²SCAN": 10.6, "r²SCAN": 10.9}, {"member": "S on a site of C", "HSE06": 17.4, "DD-r²SCAN": 17.6, "r²SCAN": 18.1}, {"member": "Si on a site of C", "HSE06": 19.8, "DD-r²SCAN": 20.0, "r²SCAN": 20.3}, {"member": "Sn on a site of C", "HSE06": 26.9, "DD-r²SCAN": 27.2, "r²SCAN": 27.7}], "agreement": {"margin": 0.7, "all methods": {"on_each_member's_sign": {"agree": 7, "disagree": 0}, "on_each_pair's_order": {"agree": 20, "disagree": 0, "too_close_to_tell": 1}}, "DD-r²SCAN against HSE06": {"on_each_member's_sign": {"agree": 7, "disagree": 0}, "on_each_pair's_order": {"agree": 20, "disagree": 0, "too_close_to_tell": 1}, "mean_difference": 0.186, "mean_absolute_difference_as_percent_of_the_mean_size": 1.0, "mean_absolute_difference_in_changes_between_members_as_percent_of_their_mean_size": 1.1}, "r²SCAN against HSE06": {"on_each_member's_sign": {"agree": 7, "disagree": 0}, "on_each_pair's_order": {"agree": 20, "disagree": 0, "too_close_to_tell": 1}, "mean_difference": 0.543, "mean_absolute_difference_as_percent_of_the_mean_size": 2.9, "mean_absolute_difference_in_changes_between_members_as_percent_of_their_mean_size": 3.0}}}]}